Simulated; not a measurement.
{"material": "I4/mmm Ca₂ZnN₂(110) on Cmc2₁ Rb₂S₃(110)", "family": "junctions of semiconductors and insulators", "design": {"substrate": "Rb2S3", "film": "Ca2ZnN2", "fit": 1}, "method": "One abrupt interface between two stoichiometric slabs in vacuum, at 0 K, with the film strained to the substrate. Indices are on the axes of each space group's standard setting. Each crystal was relaxed beforehand in r²SCAN+rVV10 in VASP. The learned potential PET-MAD ranked its faces and endings, and with D3 chose the arrangement, and but for magnetic metals and some other magnets set the film's thinning and inner displacements and each slab's far face, which DFT holds as they are. r²SCAN+rVV10 in our DFT code (PAW, 480 eV, dipole correction) relaxed up to 6 Å on each side of the interface, and the same atoms of each slab alone, for up to three pairs of endings. The values are those of the pair with the highest work of separation less the cost of its two cuts, which is the potential's less what the bare slabs gain in DFT. Band edges are those of the unstrained bulk crystals in HSE06, plus any spin–orbit shift from r²SCAN in VASP, lined up by the atoms' potentials in each slab's middle, and followed to the interface along any field there.", "check_against_measurements": {"summary": "The valence offsets were compared with published measurements on 103 pairs, whatever face was measured, and the conduction offsets on 40, many of them derived from measured gaps. They were 0.91 and 0.93 eV off (root mean square). Half of the valence offsets were within 0.38 eV, but 19 missed by over 1 eV, and the worst by 3.9 eV. Sorted afterwards, those with a face that is said to be made neutral by a partly filled plane, or with a warning of a field, did no better than predicting no change, and those with a gap of over 6 eV were about 1.2 eV off. The work and the dipole are unchecked. About a fifth of the library was added after this comparison: most of its magnets, ordered alloys and semimetals, every crystal of over 24 atoms, and those with Pr, Nd or a noble gas.", "properties": {"valence offset": {"bar": "missed, with a mean error in a change of 0.92 eV, against a bar of 0.35 and 1.76 for predicting no change", "least_change_taken_as_resolved": "0.95 eV"}, "conduction offset": {"bar": "missed, with a mean error in a change of 0.70 eV, against a bar of 0.35 and 1.42 for predicting no change", "least_change_taken_as_resolved": "0.95 eV"}}}, "known_limit": "Our DFT code often warns that a k-mesh, which is shifted off Γ, lacks the crystal's symmetry. For 107 bulk crystals with that warning, the HSE06 gaps were within 0.1 eV of VASP's. Its effect on the slabs is untested.", "warnings": ["Nothing tests how far the two crystals would react in time, or whether this interface could be grown. Other faces, endings or oxygen contents can give very different values."], "substrate": {"formula": "Rb2S3", "space_group": "Cmc2_1", "lattice_lengths_A": [7.463, 10.368, 7.638], "face": "(110)", "cells_in_the_ending": 1, "outer_planes_before_relaxing": "RbS, S at 1.3 Å, RbS at 2.1 Å, RbS at 3.1 Å", "on_the_relaxed_bare_face": "each element's outermost atom lies at a depth of 0.0 Å for S and 0.0 Å for Rb", "hse06_gap_eV": 2.4, "r2scan_rvv10_gap_without_spin_orbit_coupling_eV": 1.59, "spin_orbit_coupling_included": true, "bare_ionisation_energy_eV": 4.1, "bare_electron_affinity_eV": 1.7}, "film": {"formula": "Ca2ZnN2", "space_group": "I4/mmm", "lattice_lengths_A": [3.563, 3.563, 12.53], "face": "(110)", "cells_in_the_ending": 1, "outer_planes_before_relaxing": "Ca₂ZnN₂, Ca₂ZnN₂ at 2.5 Å", "on_the_relaxed_bare_face": "each element's outermost atom lies at a depth of 0.0 Å for Zn, 0.1 Å for Ca and 0.1 Å for N", "note": "The lattice lengths are the unstrained crystal's, and the bare levels the strained film's.", "hse06_gap_eV": 1.6, "r2scan_rvv10_gap_without_spin_orbit_coupling_eV": 0.94, "spin_orbit_coupling_included": true, "bare_ionisation_energy_eV": 4.21, "bare_electron_affinity_eV": 2.61}, "fit": "3 cells of Ca₂ZnN₂(110) on 2 of Rb₂S₃(110), with [3-31] along [1-1-2], in 97.6 Å² and 195 atoms; the film is strained by +2.0% and +1.1% in the plane and −0.6% along its normal", "values": {"valence_offset_eV": 0.75, "conduction_offset_eV": -0.05, "work_of_separation_J_per_m2": 0.36, "shortest_distance_across_A": 2.65, "interface_dipole_eV": 0.86, "alignment": "between types I and II, as the two conduction edges are nearly level"}, "standard_errors": {}, "definitions": {"valence_offset_eV": "The film's valence edge less the substrate's.", "conduction_offset_eV": "The film's conduction edge less the substrate's.", "work_of_separation_J_per_m2": "The energy to part the interface into two relaxed slabs, with the film still strained.", "shortest_distance_across_A": "The shortest distance between an atom of the substrate and one of the film.", "interface_dipole_eV": "How far joining raises the film's levels against the substrate's, from where a common vacuum level puts them."}, "search": ["the learned potential PET-MAD, with D3's dispersion, relaxed 32 placings, and has a work of separation of 0.38 J/m² for this one", "Rb₂S₃ ends, before relaxing and in one cell of its face, in RbS, S at 1.3 Å, RbS at 2.1 Å, RbS at 3.1 Å", "Ca₂ZnN₂ ends, before relaxing and in one cell of its face, in Ca₂ZnN₂, Ca₂ZnN₂ at 2.5 Å"], "other_endings": [], "bonding": "shortest distance across 2.65 Å (Zn–S, the film's atom first); contacts within 1.17 times their covalent radii and 0.7 Å of both atoms' shortest: Zn–S 1.0 per nm² at 2.65 Å, N–Rb 2.0 per nm² at 3.00–3.15 Å, Ca–S 3.1 per nm² at 3.04–3.13 Å, Ca–Rb 3.1 per nm² at 3.25–3.82 Å, Zn–Rb 1.0 per nm² at 3.84 Å", "structure": {"cell_A": [[6.388, 7.638, 0.0], [-6.388, 7.638, 0.0], [0.0, 0.0, 53.76]], "symbols": "Rb S S Rb S S Rb S S Rb Rb S S Rb S S Rb S S Rb Rb S S Rb S S Rb S S Rb Rb S S Rb S S Rb S S Rb Rb S S Rb S S Rb S S Rb Rb S S Rb S S Rb S S Rb Ca Ca Zn N N Ca Ca Zn N N Ca Ca Zn N N Ca Ca Zn N N Ca Ca Zn N N Ca Ca Zn N N Ca Ca Zn N N Ca Ca Zn N N Ca Ca Zn N N Ca Ca Zn N N Ca Ca Zn N N Ca Ca Zn N N Ca Ca Zn N N Ca Ca Zn N N Ca Ca Zn N N Ca Ca Zn N N Ca Ca Zn N N Ca Ca Zn N N Ca Ca Zn N N Ca Ca Zn N N Ca Ca Zn N N Ca Ca Zn N N Ca Ca Zn N N Ca Ca Zn N N Ca Ca Zn N N Ca Ca Zn N N Ca Ca Zn N N", "substrate_atoms": 60, "positions_from_the_learned_potential_A": [[-5.64, 7.81, 7.19], [-2.44, 8.62, 7.16], [-3.54, 9.91, 8.35], [3.65, 5.79, 8.98], [0.47, 5.08, 9.21], [-4.14, 8.86, 10.05], [-0.93, 9.74, 10.19], [-0.11, 13.87, 10.86], [-1.46, 12.7, 11.95], [1.73, 3.84, 12.22], [-3.45, 7.66, 13.09], [-0.24, 8.89, 13.34], [-1.58, 10.06, 14.44], [-0.73, 13.59, 15.05], [2.49, 5.07, 15.31], [-2.19, 8.89, 16.06], [1.03, 2.13, 16.32], [1.88, 6.24, 16.93], [0.54, 5.07, 18.02], [-2.63, 11.48, 18.28], [-1.49, 7.66, 19.08], [-4.65, 8.96, 19.48], [0.32, 2.41, 20.57], [1.21, 5.94, 21.12], [-2.08, 12.74, 21.39], [-0.29, 8.83, 21.97], [-3.52, 9.42, 22.65], [3.83, 5.96, 23.24], [3.02, 4.42, 24.45], [-0.09, 11.54, 23.68], [0.75, 7.81, 7.19], [3.95, 8.62, 7.16], [2.84, 9.91, 8.35], [-2.74, 5.79, 8.98], [0.47, 12.72, 9.21], [2.24, 8.86, 10.05], [-0.93, 2.1, 10.19], [-0.11, 6.23, 10.86], [-1.46, 5.06, 11.95], [1.73, 11.48, 12.22], [2.93, 7.66, 13.09], [-0.24, 1.25, 13.34], [-1.58, 2.42, 14.44], [-0.73, 5.95, 15.05], [-3.9, 5.07, 15.31], [4.2, 8.89, 16.06], [1.03, 9.77, 16.32], [-4.5, 6.24, 16.93], [0.54, 12.71, 18.02], [-2.63, 3.84, 18.28], [4.93, 7.66, 19.08], [1.81, 8.91, 19.39], [0.41, 10.05, 20.44], [1.21, 13.69, 21.1], [-2.08, 5.02, 21.33], [-0.35, 1.16, 22.12], [2.93, 9.49, 22.4], [-2.31, 6.43, 22.84], [-3.76, 5.74, 24.22], [-0.41, 3.97, 23.8], [-1.19, 1.77, 46.52], [0.88, 4.31, 46.51], [-3.35, 9.41, 46.6], [1.19, 1.77, 46.51], [-1.51, 4.31, 46.51], [-1.27, 4.32, 44.06], [0.96, 1.77, 44.06], [3.04, 4.32, 44.09], [1.2, 4.32, 44.09], [4.88, 9.4, 44.08], [-1.25, 1.79, 41.59], [0.94, 4.3, 41.59], [-3.35, 9.41, 41.59], [1.2, 1.79, 41.58], [-1.5, 4.29, 41.58], [-1.25, 4.33, 39.08], [0.94, 1.75, 39.08], [3.04, 4.31, 39.08], [1.2, 4.34, 39.08], [4.88, 9.39, 39.08], [-1.25, 1.79, 36.58], [0.94, 4.3, 36.58], [-3.35, 9.41, 36.57], [1.2, 1.79, 36.57], [-1.5, 4.29, 36.57], [-1.25, 4.33, 34.07], [0.94, 1.75, 34.07], [3.04, 4.31, 34.07], [1.2, 4.34, 34.07], [4.88, 9.39, 34.07], [-1.25, 1.79, 31.57], [0.94, 4.3, 31.56], [-3.35, 9.41, 31.56], [1.2, 1.79, 31.56], [-1.5, 4.29, 31.56], [-1.28, 4.31, 29.07], [0.97, 1.76, 29.09], [3.04, 4.32, 29.11], [1.21, 4.32, 29.1], [4.88, 9.41, 29.11], [-1.18, 1.76, 26.71], [0.99, 4.36, 26.72], [-3.35, 9.41, 26.52], [1.2, 1.8, 26.62], [-1.47, 4.23, 26.61], [-1.19, 6.86, 46.52], [0.88, 9.4, 46.51], [3.04, 6.86, 46.6], [1.19, 6.87, 46.51], [-1.51, 9.4, 46.51], [-1.27, 9.41, 44.06], [0.96, 6.86, 44.06], [3.04, 9.41, 44.09], [1.2, 9.41, 44.09], [-1.51, 6.86, 44.08], [-1.25, 6.88, 41.59], [0.94, 9.39, 41.59], [3.04, 6.86, 41.59], [1.2, 6.88, 41.58], [-1.5, 9.39, 41.58], [-1.25, 9.42, 39.08], [0.94, 6.84, 39.08], [3.04, 9.41, 39.08], [1.2, 9.43, 39.08], [-1.5, 6.84, 39.08], [-1.25, 6.88, 36.58], [0.94, 9.39, 36.58], [3.04, 6.86, 36.57], [1.2, 6.88, 36.57], [-1.5, 9.39, 36.57], [-1.25, 9.42, 34.07], [0.94, 6.84, 34.07], [3.04, 9.41, 34.07], [1.2, 9.43, 34.07], [-1.5, 6.84, 34.07], [-1.25, 6.88, 31.57], [0.94, 9.39, 31.56], [3.04, 6.86, 31.56], [1.2, 6.88, 31.56], [-1.5, 9.39, 31.56], [-1.28, 9.4, 29.09], [0.94, 6.87, 29.09], [3.04, 9.41, 29.08], [1.2, 9.42, 29.09], [-1.51, 6.85, 29.05], [-1.23, 6.85, 26.57], [0.85, 9.38, 26.7], [3.02, 6.9, 26.52], [1.16, 6.9, 26.67], [-1.52, 9.39, 26.63], [-1.19, 11.96, 46.52], [-5.51, 6.86, 46.51], [-3.35, 4.32, 46.6], [1.19, 11.96, 46.51], [4.88, 6.85, 46.51], [5.12, 6.86, 44.06], [0.96, 11.95, 44.06], [-3.35, 6.86, 44.09], [-5.19, 6.87, 44.09], [-1.51, 11.95, 44.08], [-1.25, 11.97, 41.59], [-5.44, 6.84, 41.59], [-3.35, 4.31, 41.59], [1.2, 11.97, 41.58], [4.88, 6.84, 41.58], [5.14, 6.88, 39.08], [0.94, 11.93, 39.08], [-3.35, 6.86, 39.08], [-5.19, 6.88, 39.08], [-1.5, 11.93, 39.08], [-1.25, 11.97, 36.58], [-5.44, 6.84, 36.58], [-3.35, 4.31, 36.57], [1.2, 11.97, 36.57], [4.88, 6.84, 36.57], [5.14, 6.88, 34.07], [0.94, 11.93, 34.07], [-3.35, 6.86, 34.07], [-5.19, 6.88, 34.07], [-1.5, 11.93, 34.07], [-1.25, 11.97, 31.57], [-5.44, 6.84, 31.56], [-3.35, 4.31, 31.56], [1.2, 11.97, 31.56], [4.88, 6.84, 31.56], [5.13, 6.87, 29.09], [0.96, 11.95, 29.06], [-3.35, 6.85, 29.03], [-5.19, 6.86, 29.02], [-1.51, 11.95, 29.09], [-1.32, 11.99, 26.69], [-5.5, 6.86, 26.53], [-3.35, 4.29, 26.43], [1.15, 11.89, 26.58], [4.87, 6.91, 26.67]], "relaxed_positions_A": [[-5.64, 7.81, 7.19], [-2.44, 8.62, 7.16], [-3.54, 9.91, 8.35], [3.65, 5.79, 8.98], [0.47, 5.08, 9.21], [-4.14, 8.86, 10.05], [-0.93, 9.74, 10.19], [-0.11, 13.87, 10.86], [-1.46, 12.7, 11.95], [1.73, 3.84, 12.22], [-3.45, 7.66, 13.09], [-0.24, 8.89, 13.34], [-1.58, 10.06, 14.44], [-0.73, 13.59, 15.05], [2.49, 5.07, 15.31], [-2.19, 8.89, 16.06], [1.03, 2.13, 16.32], [1.88, 6.24, 16.93], [0.54, 5.07, 18.02], [-2.63, 11.48, 18.28], [-1.5, 7.66, 19.11], [-4.64, 8.94, 19.47], [0.34, 2.43, 20.53], [1.19, 5.95, 21.14], [-2.11, 12.7, 21.37], [-0.28, 8.83, 21.95], [-3.53, 9.43, 22.67], [3.83, 5.97, 23.2], [3.04, 4.44, 24.44], [-0.13, 11.52, 23.69], [0.75, 7.81, 7.19], [3.95, 8.62, 7.16], [2.84, 9.91, 8.35], [-2.74, 5.79, 8.98], [0.47, 12.72, 9.21], [2.24, 8.86, 10.05], [-0.93, 2.1, 10.19], [-0.11, 6.23, 10.86], [-1.46, 5.06, 11.95], [1.73, 11.48, 12.22], [2.93, 7.66, 13.09], [-0.24, 1.25, 13.34], [-1.58, 2.42, 14.44], [-0.73, 5.95, 15.05], [-3.9, 5.07, 15.31], [4.2, 8.89, 16.06], [1.03, 9.77, 16.32], [-4.5, 6.24, 16.93], [0.54, 12.71, 18.02], [-2.63, 3.84, 18.28], [4.93, 7.65, 19.11], [1.85, 8.91, 19.41], [0.43, 10.06, 20.43], [1.19, 13.69, 21.13], [-2.1, 5.03, 21.28], [-0.36, 1.18, 22.06], [2.92, 9.54, 22.51], [-2.35, 6.42, 22.81], [-3.77, 5.64, 24.2], [-0.4, 3.99, 23.78], [-1.19, 1.77, 46.52], [0.88, 4.31, 46.52], [-3.35, 9.41, 46.61], [1.19, 1.77, 46.51], [-1.51, 4.31, 46.51], [-1.27, 4.32, 44.06], [0.96, 1.76, 44.06], [3.04, 4.31, 44.09], [1.2, 4.32, 44.09], [4.88, 9.4, 44.09], [-1.25, 1.78, 41.59], [0.94, 4.29, 41.59], [-3.35, 9.4, 41.59], [1.2, 1.79, 41.58], [-1.5, 4.29, 41.59], [-1.25, 4.33, 39.08], [0.94, 1.75, 39.08], [3.04, 4.31, 39.08], [1.2, 4.33, 39.08], [4.88, 9.39, 39.08], [-1.25, 1.78, 36.58], [0.94, 4.29, 36.58], [-3.35, 9.4, 36.58], [1.2, 1.79, 36.57], [-1.5, 4.29, 36.57], [-1.25, 4.33, 34.07], [0.94, 1.75, 34.07], [3.04, 4.31, 34.07], [1.2, 4.33, 34.07], [4.88, 9.39, 34.07], [-1.25, 1.78, 31.57], [0.94, 4.29, 31.57], [-3.35, 9.4, 31.56], [1.2, 1.79, 31.56], [-1.5, 4.29, 31.56], [-1.28, 4.31, 29.06], [0.99, 1.76, 29.08], [3.05, 4.32, 29.11], [1.21, 4.32, 29.09], [4.89, 9.41, 29.09], [-1.17, 1.75, 26.7], [0.99, 4.36, 26.7], [-3.34, 9.41, 26.51], [1.21, 1.8, 26.59], [-1.45, 4.23, 26.59], [-1.19, 6.86, 46.52], [0.88, 9.4, 46.52], [3.04, 6.86, 46.61], [1.19, 6.86, 46.51], [-1.51, 9.4, 46.51], [-1.27, 9.41, 44.06], [0.96, 6.86, 44.06], [3.04, 9.41, 44.09], [1.2, 9.41, 44.09], [-1.51, 6.86, 44.09], [-1.25, 6.88, 41.59], [0.94, 9.39, 41.59], [3.04, 6.86, 41.59], [1.2, 6.88, 41.58], [-1.5, 9.39, 41.59], [-1.25, 9.42, 39.08], [0.94, 6.84, 39.08], [3.04, 9.4, 39.08], [1.2, 9.43, 39.08], [-1.5, 6.84, 39.08], [-1.25, 6.88, 36.58], [0.94, 9.39, 36.58], [3.04, 6.86, 36.58], [1.2, 6.88, 36.57], [-1.5, 9.39, 36.57], [-1.25, 9.42, 34.07], [0.94, 6.84, 34.07], [3.04, 9.4, 34.07], [1.2, 9.43, 34.07], [-1.5, 6.84, 34.07], [-1.25, 6.88, 31.57], [0.94, 9.39, 31.57], [3.04, 6.86, 31.56], [1.2, 6.88, 31.56], [-1.5, 9.39, 31.56], [-1.29, 9.4, 29.08], [0.96, 6.87, 29.08], [3.04, 9.41, 29.08], [1.2, 9.42, 29.09], [-1.51, 6.85, 29.04], [-1.23, 6.85, 26.56], [0.86, 9.38, 26.69], [3.03, 6.9, 26.51], [1.17, 6.9, 26.65], [-1.5, 9.4, 26.61], [-1.19, 11.96, 46.52], [-5.51, 6.86, 46.52], [-3.35, 4.31, 46.61], [1.19, 11.96, 46.51], [4.88, 6.85, 46.51], [5.12, 6.86, 44.06], [0.96, 11.95, 44.06], [-3.35, 6.86, 44.09], [-5.19, 6.86, 44.09], [-1.51, 11.95, 44.09], [-1.25, 11.97, 41.59], [-5.44, 6.84, 41.59], [-3.35, 4.31, 41.59], [1.2, 11.97, 41.58], [4.88, 6.84, 41.59], [5.14, 6.88, 39.08], [0.94, 11.93, 39.08], [-3.35, 6.86, 39.08], [-5.19, 6.88, 39.08], [-1.5, 11.93, 39.08], [-1.25, 11.97, 36.58], [-5.44, 6.84, 36.58], [-3.35, 4.31, 36.58], [1.2, 11.97, 36.57], [4.88, 6.84, 36.57], [5.14, 6.88, 34.07], [0.94, 11.93, 34.07], [-3.35, 6.86, 34.07], [-5.19, 6.88, 34.07], [-1.5, 11.93, 34.07], [-1.25, 11.97, 31.57], [-5.44, 6.84, 31.57], [-3.35, 4.31, 31.56], [1.2, 11.97, 31.56], [4.88, 6.84, 31.56], [5.12, 6.87, 29.08], [0.98, 11.96, 29.05], [-3.35, 6.85, 29.02], [-5.19, 6.86, 29.02], [-1.5, 11.95, 29.08], [-1.31, 11.98, 26.68], [-5.49, 6.87, 26.51], [-3.33, 4.27, 26.43], [1.16, 11.88, 26.54], [4.88, 6.9, 26.66]], "largest_force_eV_per_A": 0.047}, "run_times": ["structure search with the learned potential PET-MAD and D3 (195 atoms): 320 s on 16 vCPUs (AMD EPYC).", "r²SCAN+rVV10 potentials and edges of a bulk crystal in our DFT code, 2 runs (5 to 10 atoms): 7 to 9 s each on 16 vCPUs (AMD EPYC, Intel Xeon).", "HSE06 band edges of a bulk crystal in our DFT code, 2 runs (5 to 10 atoms): 6 to 13 s each on 16 vCPUs (AMD EPYC).", "r²SCAN+rVV10 relaxation of a slab in our DFT code, 3 runs (60 to 195 atoms): 53 to 514 s each on 16 vCPUs (Intel Xeon).", "r²SCAN+rVV10 single point of a slab in our DFT code, 3 runs (60 to 195 atoms): 23 to 298 s each on 16 vCPUs (Intel Xeon)."]}